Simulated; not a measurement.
{"formula": "LaMnB4", "space_group": "Pbam", "property": "altermagnetism and spin splitting", "method": {"name": "r²SCAN", "program": "dft", "known_error": "Its classing of a given order agreed with a second analysis for all 137 antiferromagnets in our tests, so it is as sure as the calculated order and structure."}, "notes": ["These values belong to the calculated collinear order, which may well not be the real one, and another order would have others.", "In the calculated order, spins are parallel out to 4.44 Å, and opposed in all of the Mn–Mn pairs at 4.96 Å and in half at 5.00 Å. The real crystal's pattern can be another.", "The remaining notes are on the crystal's structure and ground state.", "r²SCAN can give a metal moments that are too large, or that the real one lacks, and can choose the wrong order."], "caution": "The crystal's structure or ground state is in some doubt; see the notes after the results.", "structure": {"cell": {"a": 6.136, "b": 11.931, "c": 3.61}, "sites": [["La", "4g", 0.1246, 0.152, 0], ["Mn", "4g", 0.1307, 0.4153, 0], ["B", "4h", 0.0196, 0.685, 0.5], ["B", "4h", 0.1103, 0.5448, 0.5], ["B", "4h", 0.1443, 0.9667, 0.5], ["B", "4h", 0.224, 0.8194, 0.5]], "relaxed_in": "r²SCAN", "starting_structure": "a guess, made by putting other elements into another crystal's structure, and relaxing or resizing it with learned potentials"}, "values": {"is_altermagnet": false, "largest_spin_moment_within_a_sphere_μB": 2.7, "best_other_order_less_best_altermagnet_meV_per_magnetic_atom": -6.1}, "ground_state": {"method": "r²SCAN", "program": "dft", "energy_above_hull_meV_per_atom": 97, "magnetic_order": "antiferromagnetic"}, "notes_on_the_results": {"notes": ["It isn't an altermagnet, since a translation takes one spin's atoms to the other's, which makes the two spins' bands the same at every k-point. Of the orders that were searched, the best altermagnet lies 6.1 meV per Mn higher. That compares the best order of each sort on the structure and k-points of the search's rougher runs, and so leaves out what each gains by relaxing. The two oppose about the same shares of the near pairs of spins, so a list of orders by those shares may show them as one.", "The remaining notes are on the crystal's structure and ground state.", "In its magnetic order, a distortion strains the crystal by up to 0.3% and shifts atoms by up to 0.02 Å, which is averaged out in the structure that is given."]}}